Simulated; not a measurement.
{"formula": "BaCuCmS3", "space_group": "Cmcm", "property": "magnetic ground state among collinear orders", "method": {"name": "r²SCAN", "program": "dft", "known_error": "On compounds of Ce, Yb and the actinides in our tests, it told rightly whether a magnet has a net moment or is an antiferromagnet in 29 of 41, and gave moments to 30 of 43 that have no magnetic order."}, "notes": ["The moments are spins alone, and a site's is that within a sphere whose radius is about 0.4 of its atom's shortest bond.", "The values with spin–orbit coupling rest on a further run, with no atom moved and the spins started along c. All the others leave it out.", "Nearly all the compounds of Cm from which the hull is built are copies of like elements' compounds, so a missing competing phase is likelier than usual.", "The gap in r²SCAN is typically 20 to 30% too narrow, by our tests."], "caution": "Some of these results are doubtful; see the notes after them.", "values": {"magnetic_order": "antiferromagnetic", "kind_of_order_is_decided_in_this_method": true, "net_moment_μB_per_formula_unit": 0.0, "site_moments_μB": {"Cm": [6.64, -6.64]}, "with_spin_orbit": {"sizes_of_spin_moments_μB": {"Cm": 6.47}}, "without_it_on_the_same_k_points": {"sizes_of_spin_moments_μB": {"Cm": 6.64}}, "list_of_orders": [{"order": "the ground state's order (spins opposed in all of the Cm–Cm pairs at 4.06 Å, all at 5.22 Å and half at 7.07 Å)", "energy_meV_per_magnetic_atom": -7.6}, {"order": "spins opposed in all of the Cm–Cm pairs at 4.06 Å, half at 5.22 Å and half at 7.07 Å", "energy_meV_per_magnetic_atom": -6.2}, {"order": "spins opposed in all of the Cm–Cm pairs at 4.06 Å, none at 5.22 Å and half at 7.07 Å", "energy_meV_per_magnetic_atom": -4.6}, {"order": "spins opposed in none of the Cm–Cm pairs at 4.06 Å, all at 5.22 Å and all at 7.07 Å", "energy_meV_per_magnetic_atom": -4.2}, {"order": "parallel spins", "energy_meV_per_magnetic_atom": 0}]}, "structure": {"cell": {"a": 4.06, "b": 13.537, "c": 10.434}, "sites": [["Ba", "4c", 0, 0.2559, 0.25], ["Cu", "4c", 0, 0.532, 0.25], ["Cm", "4a", 0, 0, 0], ["S", "4c", 0, 0.9338, 0.25], ["S", "8f", 0, 0.3671, 0.5689]], "relaxed_in": "r²SCAN", "starting_structure": "a guess, made by putting other elements into another crystal's structure, with its cell estimated from like compounds, by learned potentials and a fit to DFT's volumes"}, "ground_state": {"method": "r²SCAN", "program": "dft", "energy_above_hull_meV_per_atom": 0}, "notes_on_the_results": {"notes": ["By their coarse meshes of k-points, the list's energies can be several meV off.", "Spins are opposed in all of the Cm–Cm pairs at 4.06 Å and in all at 5.22 Å. The spins form alternating (112) layers, 3.1 Å apart. The pairs that S bridges at over 140° are Cm–S–Cm at 5.22 Å (142°), all opposed.", "This is the lowest state found from nine collinear starts. The list's distances and energies, per Cm, are from rougher runs with fewer k-points, on the structure relaxed from parallel spins. With the full k-points, and relaxed only where that promised a gain, this state lies 7.2 meV per Cm below parallel spins. Relaxing this order promised next to no gain, so its structure is the one to which the parallel start relaxed. The list leaves out further states, from −4.2 up."]}}